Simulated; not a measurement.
{"formula": "CaCu4S3", "space_group": "Cmcm", "property": "Bader charges", "method": {"name": "r²SCAN, with Bader's analysis of the density", "program": "our DFT code", "known_error": "In our tests on over 100 crystals, our DFT code's and VASP's mean charges of an element differed by 0.01 e in the median, and by about 0.3 e at most, in perchlorates, where our DFT code's match a calculation with all the electrons."}, "notes": ["A Bader charge is not an oxidation state: in a salt it's usually smaller, and in an alloy it also counts how the atoms share the space.", "Our own script averages the atoms' charges, and gives any maximum of the density on a bond between two like atoms of a non-metal or metalloid to those atoms.", "The remaining notes are on the crystal's structure and ground state.", "r²SCAN puts Cu's and Ag's filled d levels too high, so such a compound's gap is typically 0.6 to 1.1 eV too narrow, and can close."], "structure": {"cell": {"a": 3.815, "b": 13.619, "c": 10.069}, "sites": [["Ca", "4c", 0, 0.2479, 0.25], ["Cu", "8f", 0, 0.099, 0.5158], ["Cu", "8f", 0, 0.4955, 0.1271], ["S", "4c", 0, 0.9187, 0.25], ["S", "8f", 0, 0.3442, 0.5715]], "relaxed_in": "r²SCAN", "starting_structure": "a guess, made by putting other elements into another crystal's structure, and relaxing or resizing it with learned potentials"}, "values": {"mean_charges_e": {"Ca": 1.54, "Cu": 0.4, "S": -1.05}, "mean_basin_volumes_Å3": {"Ca": 13.9, "Cu": 12.0, "S": 22.9}}, "ground_state": {"method": "r²SCAN", "program": "our DFT code", "energy_above_hull_meV_per_atom": 82, "magnetic_order": "none"}, "run_times": {"this_property": ["Our DFT code, r²SCAN single point with Bader charges (16 atoms, 160 k-points): 50 s on 4 vCPUs (Intel Xeon)."]}}